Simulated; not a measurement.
{"material": "P-3m1 Ta₂C(01-11) on Pnma SrHfO₃(010)", "family": "metals on semiconductors and insulators", "design": {"substrate": "SrHfO3", "film": "Ta2C", "fit": 1}, "method": "One abrupt interface between two stoichiometric slabs in vacuum, at 0 K, with the film strained to the substrate. Indices are on the axes of each space group's standard setting. Each crystal was relaxed beforehand in r²SCAN+rVV10 in VASP. The learned potential PET-MAD ranked its faces and endings, and with D3 chose the arrangement, and but for magnetic metals and some other magnets set the film's thinning and inner displacements and each slab's far face, which DFT holds as they are. r²SCAN+rVV10 in our DFT code (PAW, 480 eV, dipole correction) relaxed up to 6 Å on each side of the interface, and the same atoms of each slab alone, for up to three pairs of endings. The values are those of the pair with the highest work of separation less the cost of its two cuts, which is the potential's less what the bare slabs gain in DFT. Band edges are those of the unstrained bulk crystals in HSE06, plus any spin–orbit shift from r²SCAN in VASP, lined up by the atoms' potentials in each slab's middle, and followed to the interface along any field there.", "check_against_measurements": {"summary": "The barriers were compared with published measurements on 249 pairs, whatever face was measured and with a pair's two barriers related by its measured gap, and were 0.45 eV off for electrons and 0.53 for holes (root mean square), with the largest misses on wide gaps. Their differences between two substrates under one metal beat predicting none, though for electrons only narrowly without the gaps of over 5 eV, but those between two metals on one substrate didn't: they were 0.44 eV off against 0.38, though 70% of those measured at 0.2 eV or more had the right sign. The works were compared with those of 62 pairs, mostly from liquid drops on ceramics or glass and then raised by 28% (the median by which the solid metals' calculated surface energies exceed their liquids' measured surface tensions), and were 0.76 J/m² too high on average, most of all on nitrides, SiC and diamond, and their differences were worse than predicting none (1.04 against 0.54 J/m²). The dipole is unchecked. Where two metals' barriers were calculated to differ by 0.65 eV or more, the measured difference was typically a third of that, so a ranking of metals is the calculation's, and may not hold in real contacts. The 25 electron barriers that were calculated at 0.6 eV or less, with 1.5 eV or more for holes, were 0.5 eV too low on average. About a fifth of the library was added after this comparison: most of its magnets, ordered alloys and semimetals, every crystal of over 24 atoms, and those with Pr, Nd or a noble gas. Eleven electron barriers with those metals, seven of them Cr's, were then 0.77 eV off, or 0.43 without Cr on BN, which was 2.2 eV too low. Three more were stopped unfinished.", "properties": {"electron barrier": {"bar": "missed, with an error in a change of substrate of 0.63 eV, against a bar of 0.40 and 1.31 for predicting no change", "least_change_taken_as_resolved": "0.65 eV"}, "hole barrier": {"bar": "missed, with an error in a change of substrate of 0.80 eV, against a bar of 0.40 and 1.71 for predicting no change", "least_change_taken_as_resolved": "0.8 eV"}}, "failed": {"a barrier's change between two metals on one substrate": "an error of 0.44 eV, against a bar of 0.40 and 0.38 for predicting no change", "work of separation": "an error in a change of 1.04 J/m², against a bar of 0.45 and 0.54 for predicting no change"}}, "known_limit": "Against measurements of liquid metals on crystals with a gap, this method's works of separation did worse than predicting no change. They are those of ideal, clean faces, and can be many times the measured ones, above all on diamond, SiC and nitrides.", "warnings": ["Nothing tests how far the two crystals would react in time, or whether this interface could be grown. Other faces, endings or oxygen contents can give very different values."], "caution": "Some of these results are doubtful; see the notes after them.", "substrate": {"formula": "SrHfO3", "space_group": "Pnma", "lattice_lengths_A": [5.779, 8.146, 5.761], "face": "(010)", "cells_in_the_ending": 1, "outer_planes_before_relaxing": "Hf₂O₂, O₂ at 0.6 Å, Sr₂O₂ at 2.3 Å", "on_the_relaxed_bare_face": "each element's outermost atom lies at a depth of 0.0 Å for O, 0.3 Å for Hf and 2.1 Å for Sr", "hse06_gap_eV": 5.74, "r2scan_rvv10_gap_without_spin_orbit_coupling_eV": 4.77, "spin_orbit_coupling_included": true, "bare_ionisation_energy_eV": 6.8, "bare_electron_affinity_eV": 1.06}, "film": {"formula": "Ta2C", "space_group": "P-3m1", "lattice_lengths_A": [3.103, 3.103, 4.935], "face": "(01-11)", "cells_in_the_ending": 1, "outer_planes_before_relaxing": "TaC, Ta at 0.4 Å, TaC at 2.5 Å, Ta at 2.7 Å", "on_the_relaxed_bare_face": "each element's outermost atom lies at a depth of 0.0 Å for C and 0.0 Å for Ta", "note": "The lattice lengths are the unstrained crystal's, and the bare levels the strained film's.", "bare_work_function_eV": 4.48}, "fit": "6 cells of Ta₂C(01-11) on 3 of SrHfO₃(010), with [1-213] along [001], in 99.9 Å² and 240 atoms; the film is strained by +0.4% and −4.9% in the plane and +1.8% along its normal", "values": {"electron_barrier_eV": 1.6, "hole_barrier_eV": 4.14, "work_of_separation_J_per_m2": 2.05, "shortest_distance_across_A": 2.03, "interface_dipole_eV": 1.81}, "standard_errors": {}, "definitions": {"electron_barrier_eV": "The substrate's conduction edge less the Fermi level.", "hole_barrier_eV": "The Fermi level less the substrate's valence edge.", "work_of_separation_J_per_m2": "The energy to part the interface into two relaxed slabs, with the film still strained.", "shortest_distance_across_A": "The shortest distance between an atom of the substrate and one of the film.", "interface_dipole_eV": "How far joining raises the film's levels against the substrate's, from where a common vacuum level puts them."}, "search": ["the learned potential PET-MAD, with D3's dispersion, relaxed 32 placings of 2 pairs of endings, and has a work of separation of 2.23 J/m² for this one", "SrHfO₃ ends, before relaxing and in one cell of its face, in Hf₂O₂, O₂ at 0.6 Å, Sr₂O₂ at 2.3 Å", "Ta₂C ends, before relaxing and in one cell of its face, in TaC, Ta at 0.4 Å, TaC at 2.5 Å, Ta at 2.7 Å"], "other_endings": ["in the same DFT with SrHfO₃ ending in Sr₂O₂, Hf₂O₂ at 1.9 Å, O₂ at 2.3 Å, which ranks 0.70 J/m² behind: electron barrier 1.26 eV, hole barrier 4.48 eV, dipole +3.69 eV and work of separation 1.36 J/m², with a bare ionisation energy of 5.27 eV for SrHfO₃ and Ta–O nearest across (its joined cell's furthest atom, of O, moved 0.87 Å)"], "bonding": "shortest distance across 2.03 Å (Ta–O, the film's atom first); contacts within 1.17 times their covalent radii and 0.7 Å of both atoms' shortest: Ta–O 9.0 per nm² at 2.03–2.48 Å, C–Hf 2.0 per nm² at 2.25–2.36 Å, Ta–Hf 5.0 per nm² at 2.85–3.56 Å", "structure": {"cell_A": [[5.761, 0.0, 0.0], [0.0, 17.337, 0.0], [0.0, 0.0, 44.8]], "symbols": "Sr Sr O O O O Hf Hf O O Sr Sr O O O O Hf Hf O O Sr Sr O O O O Hf Hf O O Sr Sr O O O O Hf Hf O O Sr Sr O O O O Hf Hf O O Sr Sr O O O O Hf Hf O O Sr Sr O O O O Hf Hf O O Sr Sr O O O O Hf Hf O O Sr Sr O O O O Hf Hf O O Sr Sr O O O O Hf Hf O O Sr Sr O O O O Hf Hf O O Sr Sr O O O O Hf Hf O O Sr Sr O O O O Hf Hf O O Sr Sr O O O O Hf Hf O O Sr Sr O O O O Hf Hf O O Ta C Ta Ta C Ta Ta C Ta Ta C Ta Ta C Ta Ta C Ta Ta C Ta Ta C Ta Ta C Ta Ta C Ta Ta C Ta Ta C Ta Ta C Ta Ta C Ta Ta C Ta Ta C Ta Ta C Ta Ta C Ta Ta C Ta Ta C Ta Ta C Ta Ta C Ta Ta C Ta Ta C Ta Ta C Ta Ta C Ta Ta C Ta Ta C Ta Ta C Ta Ta C Ta", "substrate_atoms": 150, "positions_from_the_learned_potential_A": [[3.0, 0.22, 7.29], [5.65, 3.11, 7.3], [3.24, 2.73, 7.15], [5.4, 5.62, 7.15], [1.18, 1.71, 8.91], [1.71, 4.6, 8.91], [0.01, 0.02, 9.15], [2.87, 2.91, 9.15], [4.58, 4.08, 9.44], [4.07, 1.19, 9.43], [2.9, 5.63, 11.25], [5.74, 2.74, 11.25], [2.5, 2.99, 11.23], [0.39, 0.1, 11.23], [4.14, 1.26, 12.97], [4.5, 4.15, 12.97], [2.88, 2.89, 13.26], [0.0, 0.0, 13.26], [1.62, 4.52, 13.55], [1.26, 1.63, 13.55], [2.85, 0.14, 15.3], [0.03, 3.03, 15.3], [3.27, 2.81, 15.3], [5.37, 5.7, 15.3], [1.26, 1.63, 17.04], [1.62, 4.52, 17.04], [0.0, 0.0, 17.33], [2.88, 2.89, 17.33], [4.5, 4.15, 17.63], [4.14, 1.26, 17.63], [2.91, 5.64, 19.37], [5.73, 2.75, 19.37], [2.49, 2.97, 19.37], [0.39, 0.08, 19.37], [4.15, 1.27, 21.08], [4.5, 4.18, 21.23], [2.85, 2.87, 21.38], [5.76, 17.32, 21.39], [1.61, 4.52, 21.68], [1.24, 1.61, 21.62], [2.88, 0.15, 23.44], [5.68, 2.93, 23.35], [3.24, 2.66, 23.38], [5.47, 6.14, 23.44], [1.26, 1.59, 24.98], [1.34, 4.37, 24.72], [0.06, 0.06, 25.44], [2.69, 3.0, 25.3], [4.19, 4.44, 25.21], [4.05, 1.25, 25.66], [3.0, 6.0, 7.29], [5.65, 8.89, 7.3], [3.24, 8.51, 7.15], [5.4, 11.4, 7.15], [1.18, 7.49, 8.91], [1.71, 10.38, 8.91], [0.01, 5.8, 9.15], [2.87, 8.69, 9.15], [4.58, 9.86, 9.44], [4.07, 6.97, 9.43], [2.9, 11.41, 11.25], [5.74, 8.52, 11.25], [2.5, 8.77, 11.23], [0.39, 5.88, 11.23], [4.14, 7.04, 12.97], [4.5, 9.93, 12.97], [2.88, 8.67, 13.26], [0.0, 5.78, 13.26], [1.62, 10.3, 13.55], [1.26, 7.41, 13.55], [2.85, 5.92, 15.3], [0.03, 8.81, 15.3], [3.27, 8.59, 15.3], [5.37, 11.48, 15.3], [1.26, 7.41, 17.04], [1.62, 10.3, 17.04], [0.0, 5.78, 17.33], [2.88, 8.67, 17.33], [4.5, 9.93, 17.63], [4.14, 7.04, 17.63], [2.91, 11.42, 19.37], [5.73, 8.53, 19.37], [2.49, 8.75, 19.37], [0.39, 5.86, 19.37], [4.14, 7.06, 21.12], [4.52, 9.91, 21.15], [2.88, 8.66, 21.39], [0.02, 5.79, 21.4], [1.63, 10.31, 21.69], [1.27, 7.43, 21.63], [2.88, 5.88, 23.43], [0.03, 8.66, 23.41], [3.16, 8.66, 23.52], [5.36, 11.4, 23.47], [1.88, 6.96, 25.64], [1.17, 9.83, 25.57], [5.73, 5.73, 25.44], [3.08, 8.72, 25.61], [3.91, 10.63, 25.75], [4.8, 7.6, 25.75], [3.0, 11.78, 7.29], [5.65, 14.67, 7.3], [3.24, 14.29, 7.15], [5.4, 17.18, 7.15], [1.18, 13.27, 8.91], [1.71, 16.16, 8.91], [0.01, 11.58, 9.15], [2.87, 14.47, 9.15], [4.58, 15.64, 9.44], [4.07, 12.75, 9.43], [2.9, 17.19, 11.25], [5.74, 14.3, 11.25], [2.5, 14.54, 11.23], [0.39, 11.65, 11.23], [4.14, 12.82, 12.97], [4.5, 15.71, 12.97], [2.88, 14.45, 13.26], [0.0, 11.56, 13.26], [1.62, 16.07, 13.55], [1.26, 13.18, 13.55], [2.85, 11.7, 15.3], [0.03, 14.59, 15.3], [3.27, 14.37, 15.3], [5.37, 17.26, 15.3], [1.26, 13.18, 17.04], [1.62, 16.07, 17.04], [0.0, 11.56, 17.33], [2.88, 14.45, 17.33], [4.5, 15.71, 17.63], [4.14, 12.82, 17.63], [2.91, 17.2, 19.37], [5.73, 14.31, 19.37], [2.49, 14.53, 19.37], [0.39, 11.64, 19.37], [4.12, 12.78, 21.15], [4.5, 15.67, 21.17], [2.87, 14.42, 21.41], [0.01, 11.54, 21.4], [1.62, 16.04, 21.73], [1.24, 13.17, 21.71], [2.87, 11.62, 23.4], [0.01, 14.61, 23.44], [3.31, 14.2, 23.53], [5.37, 17.31, 23.42], [1.36, 12.99, 25.05], [1.58, 16.01, 25.0], [0.03, 11.45, 25.46], [2.74, 14.5, 25.48], [4.57, 15.69, 25.56], [4.34, 13.45, 26.69], [3.94, 9.08, 37.62], [2.09, 10.1, 37.65], [1.18, 8.21, 37.32], [2.29, 10.14, 35.34], [1.33, 8.26, 35.19], [5.17, 9.27, 34.98], [1.59, 8.34, 33.0], [5.41, 9.37, 32.78], [4.43, 7.51, 32.56], [5.65, 9.47, 30.55], [4.7, 7.6, 30.34], [2.78, 8.62, 30.12], [4.89, 7.65, 28.04], [3.97, 5.79, 27.97], [1.09, 9.76, 27.83], [2.98, 11.97, 37.62], [1.13, 12.99, 37.65], [0.22, 11.1, 37.32], [1.33, 13.03, 35.34], [0.37, 11.15, 35.19], [4.21, 12.15, 34.98], [0.63, 11.23, 33.0], [4.45, 12.26, 32.78], [3.47, 10.4, 32.56], [4.7, 12.34, 30.6], [3.75, 10.48, 30.34], [1.83, 11.48, 30.23], [3.92, 10.57, 28.04], [2.96, 8.68, 27.88], [0.15, 12.68, 28.0], [2.02, 14.86, 37.62], [0.17, 15.88, 37.65], [5.02, 13.99, 37.32], [0.37, 15.92, 35.34], [5.17, 14.04, 35.19], [3.25, 15.04, 34.98], [5.43, 14.12, 33.0], [3.49, 15.15, 32.78], [2.51, 13.29, 32.56], [3.76, 15.24, 30.6], [2.76, 13.37, 30.42], [0.83, 14.41, 30.19], [2.96, 13.43, 28.32], [2.0, 11.6, 27.98], [4.94, 15.45, 27.6], [1.06, 0.42, 37.62], [4.97, 1.43, 37.65], [4.06, 16.88, 37.32], [5.17, 1.47, 35.34], [4.21, 16.93, 35.19], [2.29, 0.6, 34.98], [4.47, 17.01, 33.0], [2.53, 0.7, 32.78], [1.55, 16.18, 32.56], [2.79, 0.8, 30.59], [1.81, 16.27, 30.37], [5.61, 17.28, 30.09], [2.03, 16.36, 28.26], [1.13, 14.52, 27.86], [4.0, 1.14, 27.66], [0.1, 3.31, 37.62], [4.01, 4.32, 37.65], [3.1, 2.43, 37.32], [4.21, 4.36, 35.34], [3.25, 2.48, 35.19], [1.32, 3.49, 34.98], [3.51, 2.56, 33.0], [1.57, 3.59, 32.78], [0.59, 1.73, 32.56], [1.83, 3.68, 30.63], [0.86, 1.8, 30.36], [4.69, 2.82, 30.24], [1.07, 1.91, 28.23], [0.13, 0.04, 27.8], [3.07, 3.95, 28.04], [4.9, 6.2, 37.62], [3.05, 7.21, 37.65], [2.14, 5.32, 37.32], [3.25, 7.25, 35.34], [2.29, 5.37, 35.19], [0.36, 6.38, 34.98], [2.55, 5.45, 33.0], [0.61, 6.48, 32.78], [5.4, 4.62, 32.56], [0.87, 6.6, 30.59], [5.66, 4.71, 30.41], [3.72, 5.75, 30.21], [0.12, 4.78, 28.34], [4.96, 2.94, 28.02], [2.06, 6.76, 27.68]], "relaxed_positions_A": [[3.0, 0.22, 7.29], [5.65, 3.11, 7.3], [3.24, 2.73, 7.15], [5.4, 5.62, 7.15], [1.18, 1.71, 8.91], [1.71, 4.6, 8.91], [0.01, 0.02, 9.15], [2.87, 2.91, 9.15], [4.58, 4.08, 9.44], [4.07, 1.19, 9.43], [2.9, 5.63, 11.25], [5.74, 2.74, 11.25], [2.5, 2.99, 11.23], [0.39, 0.1, 11.23], [4.14, 1.26, 12.97], [4.5, 4.15, 12.97], [2.88, 2.89, 13.26], [0.0, 0.0, 13.26], [1.62, 4.52, 13.55], [1.26, 1.63, 13.55], [2.85, 0.14, 15.3], [0.03, 3.03, 15.3], [3.27, 2.81, 15.3], [5.37, 5.7, 15.3], [1.26, 1.63, 17.04], [1.62, 4.52, 17.04], [0.0, 0.0, 17.33], [2.88, 2.89, 17.33], [4.5, 4.15, 17.63], [4.14, 1.26, 17.63], [2.91, 5.64, 19.37], [5.73, 2.75, 19.37], [2.49, 2.97, 19.37], [0.39, 0.08, 19.37], [4.15, 1.26, 21.06], [4.51, 4.17, 21.22], [2.86, 2.88, 21.39], [5.76, 17.33, 21.4], [1.64, 4.54, 21.67], [1.24, 1.63, 21.62], [2.88, 0.16, 23.45], [5.68, 2.94, 23.37], [3.25, 2.64, 23.37], [5.5, 6.14, 23.43], [1.26, 1.59, 24.98], [1.38, 4.38, 24.71], [0.06, 0.07, 25.45], [2.7, 3.0, 25.31], [4.23, 4.42, 25.23], [4.06, 1.22, 25.65], [3.0, 6.0, 7.29], [5.65, 8.89, 7.3], [3.24, 8.51, 7.15], [5.4, 11.4, 7.15], [1.18, 7.49, 8.91], [1.71, 10.38, 8.91], [0.01, 5.8, 9.15], [2.87, 8.69, 9.15], [4.58, 9.86, 9.44], [4.07, 6.97, 9.43], [2.9, 11.41, 11.25], [5.74, 8.52, 11.25], [2.5, 8.77, 11.23], [0.39, 5.88, 11.23], [4.14, 7.04, 12.97], [4.5, 9.93, 12.97], [2.88, 8.67, 13.26], [0.0, 5.78, 13.26], [1.62, 10.3, 13.55], [1.26, 7.41, 13.55], [2.85, 5.92, 15.3], [0.03, 8.81, 15.3], [3.27, 8.59, 15.3], [5.37, 11.48, 15.3], [1.26, 7.41, 17.04], [1.62, 10.3, 17.04], [0.0, 5.78, 17.33], [2.88, 8.67, 17.33], [4.5, 9.93, 17.63], [4.14, 7.04, 17.63], [2.91, 11.42, 19.37], [5.73, 8.53, 19.37], [2.49, 8.75, 19.37], [0.39, 5.86, 19.37], [4.13, 7.05, 21.11], [4.53, 9.91, 21.13], [2.89, 8.67, 21.41], [0.03, 5.8, 21.41], [1.65, 10.33, 21.66], [1.26, 7.46, 21.59], [2.9, 5.91, 23.48], [0.04, 8.65, 23.45], [3.15, 8.67, 23.51], [5.39, 11.43, 23.46], [1.84, 6.99, 25.61], [1.16, 9.87, 25.53], [5.75, 5.73, 25.44], [3.08, 8.73, 25.63], [3.9, 10.65, 25.67], [4.76, 7.58, 25.69], [3.0, 11.78, 7.29], [5.65, 14.67, 7.3], [3.24, 14.29, 7.15], [5.4, 17.18, 7.15], [1.18, 13.27, 8.91], [1.71, 16.16, 8.91], [0.01, 11.58, 9.15], [2.87, 14.47, 9.15], [4.58, 15.64, 9.44], [4.07, 12.75, 9.43], [2.9, 17.19, 11.25], [5.74, 14.3, 11.25], [2.5, 14.54, 11.23], [0.39, 11.65, 11.23], [4.14, 12.82, 12.97], [4.5, 15.71, 12.97], [2.88, 14.45, 13.26], [0.0, 11.56, 13.26], [1.62, 16.07, 13.55], [1.26, 13.18, 13.55], [2.85, 11.7, 15.3], [0.03, 14.59, 15.3], [3.27, 14.37, 15.3], [5.37, 17.26, 15.3], [1.26, 13.18, 17.04], [1.62, 16.07, 17.04], [0.0, 11.56, 17.33], [2.88, 14.45, 17.33], [4.5, 15.71, 17.63], [4.14, 12.82, 17.63], [2.91, 17.2, 19.37], [5.73, 14.31, 19.37], [2.49, 14.53, 19.37], [0.39, 11.64, 19.37], [4.12, 12.79, 21.13], [4.51, 15.68, 21.15], [2.88, 14.42, 21.42], [0.01, 11.54, 21.4], [1.64, 16.05, 21.73], [1.24, 13.19, 21.7], [2.85, 11.59, 23.44], [0.03, 14.62, 23.44], [3.33, 14.21, 23.52], [5.37, 17.29, 23.42], [1.34, 13.02, 25.11], [1.61, 16.03, 25.04], [-0.0, 11.44, 25.46], [2.77, 14.51, 25.46], [4.63, 15.65, 25.57], [4.31, 13.41, 26.72], [3.88, 9.13, 37.64], [2.03, 10.14, 37.67], [1.12, 8.26, 37.34], [2.23, 10.18, 35.36], [1.27, 8.3, 35.21], [5.11, 9.31, 35.0], [1.53, 8.39, 33.02], [5.35, 9.41, 32.8], [4.38, 7.55, 32.58], [5.6, 9.49, 30.6], [4.65, 7.63, 30.37], [2.73, 8.63, 30.12], [4.85, 7.66, 28.12], [3.9, 5.79, 27.98], [1.04, 9.76, 27.85], [2.92, 12.02, 37.64], [1.07, 13.03, 37.67], [0.16, 11.15, 37.34], [1.27, 13.07, 35.36], [0.31, 11.19, 35.21], [4.15, 12.2, 35.0], [0.57, 11.27, 33.02], [4.39, 12.3, 32.8], [3.42, 10.44, 32.58], [4.65, 12.37, 30.62], [3.69, 10.5, 30.38], [1.77, 11.51, 30.25], [3.89, 10.57, 28.15], [2.92, 8.69, 27.88], [0.13, 12.69, 28.02], [1.96, 14.91, 37.64], [0.11, 15.92, 37.67], [4.96, 14.04, 37.34], [0.31, 15.96, 35.36], [5.11, 14.08, 35.21], [3.19, 15.09, 35.0], [5.37, 14.16, 33.02], [3.43, 15.19, 32.8], [2.46, 13.33, 32.58], [3.7, 15.28, 30.62], [2.71, 13.4, 30.45], [0.78, 14.44, 30.22], [2.95, 13.47, 28.35], [2.0, 11.62, 28.0], [4.89, 15.46, 27.65], [1.0, 0.46, 37.64], [4.91, 1.47, 37.67], [4.0, 16.93, 37.34], [5.11, 1.52, 35.36], [4.15, 16.97, 35.21], [2.23, 0.64, 35.0], [4.41, 17.05, 33.02], [2.47, 0.74, 32.8], [1.5, 16.22, 32.58], [2.73, 0.83, 30.62], [1.76, 16.3, 30.41], [5.56, 17.29, 30.11], [2.01, 16.37, 28.27], [1.11, 14.52, 27.93], [3.95, 1.12, 27.68], [0.04, 3.35, 37.64], [3.95, 4.36, 37.67], [3.04, 2.48, 37.34], [4.15, 4.41, 35.36], [3.19, 2.53, 35.21], [1.27, 3.53, 35.0], [3.45, 2.61, 33.02], [1.51, 3.63, 32.8], [0.54, 1.77, 32.58], [1.77, 3.71, 30.66], [0.8, 1.82, 30.41], [4.65, 2.83, 30.26], [1.02, 1.92, 28.26], [0.1, 0.05, 27.81], [3.0, 3.94, 28.09], [4.84, 6.24, 37.64], [2.99, 7.25, 37.67], [2.08, 5.37, 37.34], [3.19, 7.3, 35.36], [2.23, 5.41, 35.21], [0.31, 6.42, 35.0], [2.49, 5.5, 33.02], [0.55, 6.52, 32.8], [5.34, 4.66, 32.58], [0.81, 6.63, 30.61], [5.6, 4.73, 30.45], [3.67, 5.78, 30.23], [0.07, 4.79, 28.35], [4.9, 2.95, 28.02], [1.98, 6.78, 27.69]], "largest_force_eV_per_A": 0.036}, "notes_on_the_results": {"warnings": ["The crystals have begun to react or mix, and the values include that. These atoms have lost at least half of their shortest bonds to their own crystal, and are bonded to the other: 1 O of SrHfO₃ (from Hf to Ta)."]}, "run_times": ["structure search with the learned potential PET-MAD and D3 (240 atoms): 408 s on 16 vCPUs (AMD EPYC).", "r²SCAN+rVV10 potentials and edges of a bulk crystal in our DFT code (20 atoms): 13 s on 16 vCPUs (AMD EPYC).", "HSE06 band edges of a bulk crystal in our DFT code (20 atoms): 32 s on 60 vCPUs (AMD EPYC).", "r²SCAN+rVV10 relaxation of a slab in our DFT code (240 atoms): 4,873 s on 16 vCPUs (AMD EPYC).", "r²SCAN+rVV10 relaxation of a slab in our DFT code, 5 runs (90 to 240 atoms): 304 to 2,395 s each on 16 vCPUs (AMD EPYC, Intel Xeon).", "r²SCAN+rVV10 single point of a slab in our DFT code, 2 runs (240 atoms): 400 to 760 s each on 60 vCPUs (AMD EPYC, Intel Xeon).", "r²SCAN+rVV10 single point of a slab in our DFT code, 3 runs (90 to 150 atoms): 48 to 333 s each on 16 vCPUs (AMD EPYC)."]}